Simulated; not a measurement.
{"series": "Solutes and the host's own atoms diffusing along the coincidence interface of W(110) with Al-terminated α-Al2O3(0001)", "what_changes": "the moving element", "about": "These values are gathered from the members' own records, and the series may have further members that aren't given here. A pair of members is compared in the methods that have both. The methods disagree on it if two put it in opposite orders, each by more than any stated margin, and it's otherwise too close to tell if one is within that margin. Signs are counted likewise. A percentage is null where the mean size is within the margin. Agreement between methods doesn't show that they're right.", "quantities": [{"quantity": "activation energy in the easiest direction, in eV", "methods_and_checks": ["r²SCAN forms and saddles in the DFT code, from a learned potential's search, with the other methods as single points on those structures, scaled to their own lattices. They're at 0 K, with one defect in a small periodic cell. Each activation energy counts from the lowest state in its own cell, so an interface that binds the mover can have a higher one than the crystal and still carry more. H, B, C, N and O were made to travel only as interstitials. Guests weren't tried inside the liner or cap. This sort missed its lab check, of activation energies along wires' interfaces. Differences between liners or caps were off by 0.39 eV, or 128% of their measured size. Real liners and caps are often amorphous, and ours are crystals."], "members": [{"member": "Si", "note": "For Si as an interstitial, or on a site beside an interstitial W atom, at the interface: the host can rebuild around it into a structure that is 0.49 eV lower in r²SCAN, at the relaxations' settings. That was set aside, so its forms here are only metastable, and a route through rebuilt ones might have a lower top. ", "r²SCAN": 2.08, "PBEsol": 2.26, "RPBE": 2.22}, {"member": "W's own atoms", "note": "For the W interstitial, at the interface: the host can rebuild around it into a structure that is 0.42 eV lower in r²SCAN, at the relaxations' settings. That was set aside, so its forms here are only metastable, and a route through rebuilt ones might have a lower top. ", "r²SCAN": 2.71, "PBEsol": 2.71, "RPBE": 2.64}], "agreement": {"margin": 0.05, "all methods": {"on_each_member's_sign": {"agree": 2, "disagree": 0}, "on_each_pair's_order": {"agree": 1, "disagree": 0}}, "PBEsol against r²SCAN": {"on_each_member's_sign": {"agree": 2, "disagree": 0}, "on_each_pair's_order": {"agree": 1, "disagree": 0}, "mean_difference": 0.09, "mean_absolute_difference_as_percent_of_the_mean_size": 3.8, "mean_absolute_difference_in_changes_between_members_as_percent_of_their_mean_size": 28.6}, "RPBE against r²SCAN": {"on_each_member's_sign": {"agree": 2, "disagree": 0}, "on_each_pair's_order": {"agree": 1, "disagree": 0}, "mean_difference": 0.035, "mean_absolute_difference_as_percent_of_the_mean_size": 4.4, "mean_absolute_difference_in_changes_between_members_as_percent_of_their_mean_size": 33.3}}}, {"quantity": "activation energy in the easiest direction less the perfect crystal's, in eV", "methods_and_checks": ["r²SCAN forms and saddles in the DFT code, from a learned potential's search, with the other methods as single points on those structures, scaled to their own lattices. They're at 0 K, with one defect in a small periodic cell. Each activation energy counts from the lowest state in its own cell, so an interface that binds the mover can have a higher one than the crystal and still carry more. H, B, C, N and O were made to travel only as interstitials. Guests weren't tried inside the liner or cap. This sort missed its lab check, of activation energies along wires' interfaces. Differences between liners or caps were off by 0.39 eV, or 128% of their measured size. Real liners and caps are often amorphous, and ours are crystals."], "members": [{"member": "Si", "note": "For Si as an interstitial, or on a site beside an interstitial W atom, at the interface: the host can rebuild around it into a structure that is 0.49 eV lower in r²SCAN, at the relaxations' settings. That was set aside, so its forms here are only metastable, and a route through rebuilt ones might have a lower top. ", "r²SCAN": -3.17, "PBEsol": -2.72, "RPBE": -2.47}, {"member": "W's own atoms", "note": "For the W interstitial, at the interface: the host can rebuild around it into a structure that is 0.42 eV lower in r²SCAN, at the relaxations' settings. That was set aside, so its forms here are only metastable, and a route through rebuilt ones might have a lower top. ", "r²SCAN": -2.77, "PBEsol": -2.44, "RPBE": -2.24}], "agreement": {"margin": 0.05, "all methods": {"on_each_member's_sign": {"agree": 2, "disagree": 0}, "on_each_pair's_order": {"agree": 1, "disagree": 0}}, "PBEsol against r²SCAN": {"on_each_member's_sign": {"agree": 2, "disagree": 0}, "on_each_pair's_order": {"agree": 1, "disagree": 0}, "mean_difference": 0.39, "mean_absolute_difference_as_percent_of_the_mean_size": 13.1, "mean_absolute_difference_in_changes_between_members_as_percent_of_their_mean_size": 30.0}, "RPBE against r²SCAN": {"on_each_member's_sign": {"agree": 2, "disagree": 0}, "on_each_pair's_order": {"agree": 1, "disagree": 0}, "mean_difference": 0.615, "mean_absolute_difference_as_percent_of_the_mean_size": 20.7, "mean_absolute_difference_in_changes_between_members_as_percent_of_their_mean_size": 42.5}}}]}